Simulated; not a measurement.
{"material": "P-4m2 InGaSb₂(100) [zincblende (110)] on I-42d AgInS₂(101)", "family": "junctions of semiconductors and insulators", "design": {"substrate": "AgInS2", "film": "InGaSb2", "fit": 1}, "method": "One abrupt interface between two stoichiometric slabs in vacuum, at 0 K, with the film strained to the substrate. Indices are on the axes of each space group's standard setting. Each crystal was relaxed beforehand in r²SCAN+rVV10 in VASP. The learned potential PET-MAD ranked its faces and endings, and with D3 chose the arrangement, and but for magnetic metals and some other magnets set the film's thinning and inner displacements and each slab's far face, which DFT holds as they are. r²SCAN+rVV10 in our DFT code (PAW, 480 eV, dipole correction) relaxed up to 6 Å on each side of the interface, and the same atoms of each slab alone, for up to three pairs of endings. The values are those of the pair with the highest work of separation less the cost of its two cuts, which is the potential's less what the bare slabs gain in DFT. Band edges are those of the unstrained bulk crystals in HSE06, plus any spin–orbit shift from r²SCAN in VASP, lined up by the atoms' potentials in each slab's middle, and followed to the interface along any field there.", "check_against_measurements": {"summary": "The valence offsets were compared with published measurements on 103 pairs, whatever face was measured, and the conduction offsets on 40, many of them derived from measured gaps. They were 0.91 and 0.93 eV off (root mean square). Half of the valence offsets were within 0.38 eV, but 19 missed by over 1 eV, and the worst by 3.9 eV. Sorted afterwards, those with a face that is said to be made neutral by a partly filled plane, or with a warning of a field, did no better than predicting no change, and those with a gap of over 6 eV were about 1.2 eV off. The work and the dipole are unchecked. About a fifth of the library was added after this comparison: most of its magnets, ordered alloys and semimetals, every crystal of over 24 atoms, and those with Pr, Nd or a noble gas.", "properties": {"valence offset": {"bar": "missed, with a mean error in a change of 0.92 eV, against a bar of 0.35 and 1.76 for predicting no change", "least_change_taken_as_resolved": "0.95 eV"}, "conduction offset": {"bar": "missed, with a mean error in a change of 0.70 eV, against a bar of 0.35 and 1.42 for predicting no change", "least_change_taken_as_resolved": "0.95 eV"}}}, "known_limit": "Our DFT code often warns that a k-mesh, which is shifted off Γ, lacks the crystal's symmetry. For 107 bulk crystals with that warning, the HSE06 gaps were within 0.1 eV of VASP's. Its effect on the slabs is untested.", "warnings": ["Under this face, InGaSb₂'s ordered cell has planes with unlike shares of In and Ga, where a random alloy's are alike. So its bare levels and the values belong to this ordering and ending, and needn't be the alloy's.", "InGaSb₂ is a small ordered cell, which stands for a crystal whose mixed atoms are usually disordered. Its gap and band edges may differ from a random one's by a few tenths of an eV.", "Nothing tests how far the two crystals would react in time, or whether this interface could be grown. Other faces, endings or oxygen contents can give very different values."], "caution": "Some of these results are doubtful; see the notes after them.", "substrate": {"formula": "AgInS2", "space_group": "I-42d", "lattice_lengths_A": [5.877, 5.877, 11.228], "face": "(101)", "cells_in_the_ending": 1, "outer_planes_before_relaxing": "S, In at 0.6 Å, S at 1.2 Å, In at 1.9 Å", "on_the_relaxed_bare_face": "each element's outermost atom lies at a depth of 0.0 Å for S, 1.2 Å for In and 3.0 Å for Ag", "hse06_gap_eV": 1.45, "r2scan_rvv10_gap_without_spin_orbit_coupling_eV": 0.78, "spin_orbit_coupling_included": true, "bare_ionisation_energy_eV": 6.42, "bare_electron_affinity_eV": 4.97}, "film": {"formula": "InGaSb2", "space_group": "P-4m2", "lattice_lengths_A": [4.445, 4.445, 6.388], "face": "(100)", "cells_in_the_ending": 1, "outer_planes_before_relaxing": "InSb, GaSb at 2.2 Å", "on_the_relaxed_bare_face": "each element's outermost atom lies at a depth of 0.0 Å for Sb, 0.8 Å for In and 2.4 Å for Ga", "note": "The lattice lengths are the unstrained crystal's, and the bare levels the strained film's.", "hse06_gap_eV": 0.11, "r2scan_rvv10_gap_without_spin_orbit_coupling_eV": 0.06, "spin_orbit_coupling_included": true, "bare_ionisation_energy_eV": 4.4, "bare_electron_affinity_eV": 4.29}, "fit": "4 cells of InGaSb₂(100) on 3 of AgInS₂(101), with [021] along [1-3-1], in 111.7 Å² and 200 atoms; the film is strained by −0.8% and −0.8% in the plane and +0.6% along its normal", "values": {"valence_offset_eV": 1.18, "conduction_offset_eV": -0.16, "work_of_separation_J_per_m2": 0.75, "shortest_distance_across_A": 2.55, "interface_dipole_eV": -0.85, "alignment": "straddling (type I), with the lower conduction edge in InGaSb₂ and the higher valence edge in InGaSb₂"}, "standard_errors": {"work_of_separation_J_per_m2": 0.02, "valence_offset_eV": 0.02, "conduction_offset_eV": 0.02, "interface_dipole_eV": 0.1, "shortest_distance_across_A": 0.01}, "definitions": {"valence_offset_eV": "The film's valence edge less the substrate's.", "conduction_offset_eV": "The film's conduction edge less the substrate's.", "work_of_separation_J_per_m2": "The energy to part the interface into two relaxed slabs, with the film still strained.", "shortest_distance_across_A": "The shortest distance between an atom of the substrate and one of the film.", "interface_dipole_eV": "How far joining raises the film's levels against the substrate's, from where a common vacuum level puts them.", "standard_errors": "Rough allowances for tied endings, a field in a slab, charge in r²SCAN's bands or a semimetal's gap on the k-mesh. They aren't statistical, and leave out the method's own error."}, "search": ["the learned potential PET-MAD, with D3's dispersion, relaxed 64 placings of 4 pairs of endings, and has a work of separation of 0.69 J/m² for this one", "AgInS₂ ends, before relaxing and in one cell of its face, in S, In at 0.6 Å, S at 1.2 Å, In at 1.9 Å", "InGaSb₂ ends, before relaxing and in one cell of its face, in InSb, GaSb at 2.2 Å", "InGaSb₂'s indices are on its ordered cell's axes, and its (100) is the (110) face of its parent zincblende"], "other_endings": ["in the same DFT with AgInS₂ ending in Ag, S at 0.7 Å, Ag at 1.3 Å, S at 2.0 Å, which ranks 0.05 J/m² behind: valence offset +1.21 eV, conduction offset −0.13 eV, dipole −0.65 eV and work of separation 0.70 J/m², with a bare ionisation energy of 6.26 eV for AgInS₂ and In–S nearest across (its joined cell's furthest atom, of Ag, moved 0.95 Å)", "in the same DFT with AgInS₂ ending in Ag, S at 0.7 Å, Ag at 1.3 Å, S at 2.0 Å and InGaSb₂ ending in GaSb, InSb at 2.2 Å, which ranks 0.09 J/m² behind: valence offset +1.27 eV, conduction offset −0.08 eV, dipole −0.44 eV and work of separation 0.66 J/m², with a bare ionisation energy of 6.26 eV for AgInS₂, a bare ionisation energy of 4.56 eV for InGaSb₂ and Ga–S nearest across (its joined cell's furthest atom, of Ag, moved 1.09 Å)", "another pair of endings ties with the first, in this ranking or in the potential's alone, so its values could have come first"], "bonding": "shortest distance across 2.55 Å (In–S, the film's atom first); contacts within 1.17 times their covalent radii and 0.7 Å of both atoms' shortest: In–S 3.6 per nm² at 2.55–2.71 Å, Sb–In 2.7 per nm² at 2.79–2.90 Å", "structure": {"cell_A": [[8.815, 6.336, 0.0], [-8.815, 6.336, 0.0], [0.0, 0.0, 60.48]], "symbols": "Ag S Ag S In S In S Ag S Ag S In S In S Ag S Ag S In S In S Ag S Ag S In S In S Ag S Ag S In S In S Ag S Ag S In S In S Ag S Ag S In S In S Ag S Ag S In S In S Ag S Ag S In S In S Ag S Ag S In S In S Ag S Ag S In S In S Ag S Ag S In S In S Ag S Ag S In S In S Ag S Ag S In S In S Ag S Ag S In S In S Ga Sb In Sb Ga Sb In Sb Ga Sb In Sb Ga Sb In Sb Ga Sb In Sb Ga Sb In Sb Ga Sb In Sb Ga Sb In Sb Ga Sb In Sb Ga Sb In Sb Ga Sb In Sb Ga Sb In Sb Ga Sb In Sb Ga Sb In Sb Ga Sb In Sb Ga Sb In Sb Ga Sb In Sb Ga Sb In Sb Ga Sb In Sb Ga Sb In Sb", "substrate_atoms": 120, "positions_from_the_learned_potential_A": [[0.11, 12.24, 7.26], [-1.08, 7.36, 6.65], [3.23, 8.7, 8.0], [-4.55, 4.72, 8.38], [-0.09, 6.77, 8.79], [1.35, 8.65, 9.59], [0.0, 10.63, 10.23], [-7.33, 6.17, 10.8], [2.94, 8.11, 11.51], [-4.35, 3.7, 12.17], [-5.88, 5.62, 12.82], [1.47, 7.57, 13.52], [-0.0, 9.47, 14.12], [1.41, 11.4, 14.77], [2.94, 6.98, 15.42], [-1.47, 8.88, 16.02], [-5.88, 4.5, 16.72], [1.53, 6.42, 17.37], [-0.0, 8.35, 18.02], [1.47, 10.3, 18.73], [-0.0, 12.2, 19.32], [-1.53, 7.78, 19.98], [2.94, 9.71, 20.63], [-4.41, 5.27, 21.22], [-0.0, 7.22, 21.93], [1.53, 9.15, 22.58], [-0.0, 11.07, 23.23], [-1.47, 6.69, 23.93], [2.94, 8.59, 24.53], [-4.47, 4.17, 25.18], [-5.88, 6.1, 25.83], [1.51, 7.94, 26.47], [0.1, 9.94, 27.04], [-7.35, 5.63, 27.75], [2.87, 7.2, 28.55], [-1.34, 9.48, 29.12], [-5.81, 5.14, 29.6], [1.36, 6.78, 30.58], [-0.04, 8.92, 31.13], [1.75, 10.63, 31.58], [3.04, 5.9, 7.26], [-6.96, 7.36, 6.65], [-2.65, 8.7, 8.0], [-1.61, 11.06, 8.38], [-5.96, 6.77, 8.79], [-4.52, 8.65, 9.59], [2.94, 4.29, 10.23], [4.43, 6.17, 10.8], [-2.94, 8.11, 11.51], [-1.41, 10.03, 12.17], [5.88, 5.62, 12.82], [-4.41, 7.57, 13.52], [2.94, 3.13, 14.12], [4.35, 5.06, 14.77], [-2.94, 6.98, 15.42], [1.47, 2.54, 16.02], [5.88, 4.5, 16.72], [-4.35, 6.42, 17.37], [-5.88, 8.35, 18.02], [4.41, 3.96, 18.73], [2.94, 5.86, 19.32], [1.41, 1.45, 19.98], [-2.94, 9.71, 20.63], [-1.47, 11.61, 21.22], [-5.88, 7.22, 21.93], [-4.35, 9.15, 22.58], [2.94, 4.74, 23.23], [-7.35, 6.69, 23.93], [-2.94, 8.59, 24.53], [-1.53, 10.51, 25.18], [5.88, 6.1, 25.83], [-4.44, 8.03, 26.42], [2.62, 3.42, 27.29], [4.4, 5.37, 27.68], [-2.72, 7.54, 28.19], [1.56, 3.09, 29.55], [5.96, 5.08, 29.56], [-4.24, 6.92, 30.15], [3.37, 2.49, 31.23], [4.65, 4.64, 31.6], [-2.83, 5.9, 7.26], [4.8, 7.36, 6.65], [0.29, 2.36, 8.0], [1.33, 4.72, 8.38], [5.79, 6.77, 8.79], [-1.59, 2.31, 9.59], [-2.94, 4.29, 10.23], [-1.45, 6.17, 10.8], [-0.0, 1.77, 11.51], [1.53, 3.7, 12.17], [-0.0, 5.62, 12.82], [-1.47, 1.24, 13.52], [-2.94, 3.13, 14.12], [-1.53, 5.06, 14.77], [-0.0, 0.65, 15.42], [4.41, 8.88, 16.02], [-0.0, 4.5, 16.72], [7.41, 6.42, 17.37], [5.88, 8.35, 18.02], [-1.47, 3.96, 18.73], [-2.94, 5.86, 19.32], [4.35, 7.78, 19.98], [-0.0, 3.37, 20.63], [1.47, 5.27, 21.22], [5.88, 7.22, 21.93], [-1.41, 2.81, 22.58], [-2.94, 4.74, 23.23], [4.41, 6.69, 23.93], [-0.0, 2.25, 24.53], [1.41, 4.17, 25.18], [-0.0, 6.1, 25.83], [-1.47, 1.67, 26.43], [-2.99, 3.57, 27.18], [-1.36, 5.44, 27.8], [0.11, 1.35, 28.41], [4.18, 9.38, 28.99], [-0.11, 4.92, 29.86], [7.13, 7.12, 30.15], [5.44, 8.74, 31.02], [-1.83, 4.37, 31.58], [3.79, 9.59, 52.96], [-2.82, 4.46, 53.83], [-2.81, 5.9, 51.38], [3.8, 7.64, 51.21], [3.8, 9.15, 49.04], [-2.81, 4.3, 49.04], [-2.81, 5.98, 46.8], [3.8, 7.69, 46.8], [3.8, 9.15, 44.56], [-2.81, 4.3, 44.56], [-2.81, 5.98, 42.33], [3.8, 7.69, 42.33], [3.8, 9.15, 40.09], [-2.81, 4.3, 40.09], [-2.84, 5.95, 37.83], [3.79, 7.69, 37.85], [3.91, 9.23, 35.67], [-2.72, 4.34, 35.55], [-2.84, 6.01, 33.24], [4.02, 7.88, 33.38], [-0.61, 3.26, 52.96], [1.59, 4.46, 53.83], [1.6, 5.9, 51.38], [-0.61, 1.3, 51.21], [-0.61, 2.81, 49.04], [1.59, 4.3, 49.04], [1.59, 5.98, 46.8], [-0.61, 1.35, 46.8], [-0.61, 2.81, 44.56], [1.59, 4.3, 44.56], [1.59, 5.98, 42.33], [-0.61, 1.35, 42.33], [-0.61, 2.81, 40.09], [1.59, 4.3, 40.09], [1.63, 5.89, 37.74], [-0.6, 1.41, 37.84], [-0.61, 2.67, 35.48], [1.57, 4.33, 35.35], [1.68, 6.37, 33.24], [-0.66, 1.37, 33.18], [-0.61, 9.59, 52.96], [1.59, 10.79, 53.83], [-7.22, 5.9, 51.38], [-0.61, 7.64, 51.21], [-0.61, 9.15, 49.04], [1.59, 10.64, 49.04], [-7.22, 5.98, 46.8], [-0.61, 7.69, 46.8], [-0.61, 9.15, 44.56], [1.59, 10.64, 44.56], [-7.22, 5.98, 42.33], [-0.61, 7.69, 42.33], [-0.61, 9.15, 40.09], [1.59, 10.64, 40.09], [-7.26, 5.99, 37.88], [-0.59, 7.59, 37.95], [-0.64, 9.16, 35.86], [1.6, 10.54, 35.73], [-7.51, 5.86, 33.54], [-0.71, 7.8, 33.59], [3.79, 3.26, 52.96], [6.0, 4.46, 53.83], [6.0, 5.9, 51.38], [-5.02, 7.64, 51.21], [3.8, 2.81, 49.04], [-2.81, 10.64, 49.04], [6.0, 5.98, 46.8], [-5.02, 7.69, 46.8], [3.8, 2.81, 44.56], [-2.81, 10.64, 44.56], [6.0, 5.98, 42.33], [-5.02, 7.69, 42.33], [3.8, 2.81, 40.09], [-2.81, 10.64, 40.09], [6.02, 6.01, 37.87], [-5.05, 7.67, 37.91], [3.71, 2.79, 35.7], [-2.87, 10.55, 35.73], [6.01, 5.92, 33.56], [-5.21, 7.48, 33.64]], "relaxed_positions_A": [[0.11, 12.24, 7.26], [-1.08, 7.36, 6.65], [3.23, 8.7, 8.0], [-4.55, 4.72, 8.38], [-0.09, 6.77, 8.79], [1.35, 8.65, 9.59], [0.0, 10.63, 10.23], [-7.33, 6.17, 10.8], [2.94, 8.11, 11.51], [-4.35, 3.7, 12.17], [-5.88, 5.62, 12.82], [1.47, 7.57, 13.52], [0.0, 9.47, 14.12], [1.41, 11.4, 14.77], [2.94, 6.98, 15.42], [-1.47, 8.88, 16.02], [-5.88, 4.5, 16.72], [1.53, 6.42, 17.37], [0.0, 8.35, 18.02], [1.47, 10.3, 18.73], [0.0, 12.2, 19.32], [-1.53, 7.78, 19.98], [2.94, 9.71, 20.63], [-4.41, 5.27, 21.22], [0.0, 7.22, 21.93], [1.53, 9.15, 22.58], [0.0, 11.07, 23.23], [-1.47, 6.69, 23.93], [2.94, 8.59, 24.53], [-4.47, 4.17, 25.18], [-5.88, 6.1, 25.83], [1.51, 7.94, 26.47], [0.09, 9.94, 27.05], [-7.35, 5.63, 27.75], [2.87, 7.21, 28.56], [-1.36, 9.47, 29.12], [-5.81, 5.14, 29.61], [1.33, 6.8, 30.57], [-0.04, 8.94, 31.12], [1.76, 10.61, 31.59], [3.04, 5.9, 7.26], [-6.96, 7.36, 6.65], [-2.65, 8.7, 8.0], [-1.61, 11.06, 8.38], [-5.96, 6.77, 8.79], [-4.52, 8.65, 9.59], [2.94, 4.29, 10.23], [4.43, 6.17, 10.8], [-2.94, 8.11, 11.51], [-1.41, 10.03, 12.17], [5.88, 5.62, 12.82], [-4.41, 7.57, 13.52], [2.94, 3.13, 14.12], [4.35, 5.06, 14.77], [-2.94, 6.98, 15.42], [1.47, 2.54, 16.02], [5.88, 4.5, 16.72], [-4.35, 6.42, 17.37], [-5.88, 8.35, 18.02], [4.41, 3.96, 18.73], [2.94, 5.86, 19.32], [1.41, 1.45, 19.98], [-2.94, 9.71, 20.63], [-1.47, 11.61, 21.22], [-5.88, 7.22, 21.93], [-4.35, 9.15, 22.58], [2.94, 4.74, 23.23], [-7.35, 6.69, 23.93], [-2.94, 8.59, 24.53], [-1.53, 10.51, 25.18], [5.88, 6.1, 25.83], [-4.44, 8.03, 26.41], [2.64, 3.43, 27.29], [4.39, 5.38, 27.68], [-2.75, 7.53, 28.22], [1.56, 3.1, 29.55], [5.94, 5.07, 29.56], [-4.25, 6.92, 30.18], [3.35, 2.5, 31.24], [4.64, 4.63, 31.61], [-2.83, 5.9, 7.26], [4.8, 7.36, 6.65], [0.29, 2.36, 8.0], [1.33, 4.72, 8.38], [5.79, 6.77, 8.79], [-1.59, 2.31, 9.59], [-2.94, 4.29, 10.23], [-1.45, 6.17, 10.8], [0.0, 1.77, 11.51], [1.53, 3.7, 12.17], [0.0, 5.62, 12.82], [-1.47, 1.24, 13.52], [-2.94, 3.13, 14.12], [-1.53, 5.06, 14.77], [0.0, 0.65, 15.42], [4.41, 8.88, 16.02], [0.0, 4.5, 16.72], [7.41, 6.42, 17.37], [5.88, 8.35, 18.02], [-1.47, 3.96, 18.73], [-2.94, 5.86, 19.32], [4.35, 7.78, 19.98], [0.0, 3.37, 20.63], [1.47, 5.27, 21.22], [5.88, 7.22, 21.93], [-1.41, 2.81, 22.58], [-2.94, 4.74, 23.23], [4.41, 6.69, 23.93], [0.0, 2.25, 24.53], [1.41, 4.17, 25.18], [0.0, 6.1, 25.83], [-1.46, 1.66, 26.43], [-2.98, 3.56, 27.18], [-1.37, 5.44, 27.78], [0.13, 1.35, 28.43], [4.18, 9.38, 29.0], [-0.13, 4.92, 29.85], [7.12, 7.11, 30.14], [5.45, 8.74, 31.02], [-1.84, 4.36, 31.59], [3.79, 9.6, 52.97], [-2.82, 4.46, 53.84], [-2.81, 5.9, 51.38], [3.79, 7.64, 51.22], [3.8, 9.16, 49.04], [-2.82, 4.31, 49.04], [-2.82, 5.98, 46.8], [3.8, 7.69, 46.8], [3.8, 9.16, 44.57], [-2.82, 4.31, 44.57], [-2.82, 5.98, 42.33], [3.8, 7.69, 42.33], [3.8, 9.16, 40.1], [-2.82, 4.31, 40.1], [-2.84, 5.95, 37.83], [3.79, 7.69, 37.85], [3.91, 9.23, 35.68], [-2.71, 4.34, 35.54], [-2.85, 6.03, 33.23], [4.01, 7.88, 33.39], [-0.62, 3.26, 52.97], [1.59, 4.46, 53.84], [1.59, 5.9, 51.38], [-0.61, 1.31, 51.22], [-0.61, 2.82, 49.04], [1.59, 4.31, 49.04], [1.59, 5.98, 46.8], [-0.61, 1.36, 46.8], [-0.61, 2.82, 44.57], [1.59, 4.31, 44.57], [1.59, 5.98, 42.33], [-0.61, 1.36, 42.33], [-0.61, 2.82, 40.1], [1.59, 4.31, 40.1], [1.62, 5.89, 37.74], [-0.61, 1.41, 37.85], [-0.6, 2.66, 35.49], [1.56, 4.33, 35.34], [1.68, 6.35, 33.23], [-0.65, 1.37, 33.18], [-0.62, 9.6, 52.97], [1.59, 10.8, 53.84], [-7.22, 5.9, 51.38], [-0.61, 7.64, 51.22], [-0.61, 9.16, 49.04], [1.59, 10.64, 49.04], [-7.22, 5.98, 46.8], [-0.61, 7.69, 46.8], [-0.61, 9.16, 44.57], [1.59, 10.64, 44.57], [-7.22, 5.98, 42.33], [-0.61, 7.69, 42.33], [-0.61, 9.16, 40.1], [1.59, 10.64, 40.1], [-7.26, 5.99, 37.88], [-0.6, 7.59, 37.96], [-0.65, 9.15, 35.86], [1.59, 10.53, 35.74], [-7.5, 5.84, 33.55], [-0.71, 7.8, 33.59], [3.79, 3.26, 52.97], [6.0, 4.46, 53.84], [6.0, 5.9, 51.38], [-5.02, 7.64, 51.22], [3.8, 2.82, 49.04], [-2.82, 10.64, 49.04], [6.0, 5.98, 46.8], [-5.02, 7.69, 46.8], [3.8, 2.82, 44.57], [-2.82, 10.64, 44.57], [6.0, 5.98, 42.33], [-5.02, 7.69, 42.33], [3.8, 2.82, 40.1], [-2.82, 10.64, 40.1], [6.01, 6.02, 37.88], [-5.05, 7.67, 37.91], [3.71, 2.8, 35.71], [-2.87, 10.56, 35.73], [6.01, 5.92, 33.55], [-5.22, 7.48, 33.66]], "largest_force_eV_per_A": 0.015}, "notes_on_the_results": {"warnings": ["r²SCAN inverts InGaSb₂'s bands, at least with spin–orbit coupling, so its shifts are those of its p and s levels at Γ, which were told apart once beforehand. Its edges are less sure for that."]}, "run_times": ["structure search with the learned potential PET-MAD and D3 (200 atoms): 600 s on 16 vCPUs (AMD EPYC).", "r²SCAN+rVV10 potentials and edges of a bulk crystal in our DFT code, 2 runs (4 to 8 atoms): 4 to 7 s each on 16 vCPUs (AMD EPYC).", "HSE06 band edges of a bulk crystal in our DFT code, 2 runs (4 to 8 atoms): 6 to 20 s each on 16 vCPUs (AMD EPYC).", "r²SCAN+rVV10 relaxation of a slab in our DFT code, 7 runs (80 to 200 atoms): 45 to 1,061 s each on 16 vCPUs (AMD EPYC, Intel Xeon).", "r²SCAN+rVV10 single point of a slab in our DFT code, 7 runs (80 to 200 atoms): 40 to 296 s each on 16 vCPUs (AMD EPYC, Intel Xeon)."]}